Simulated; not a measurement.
{"property": "segregation of a dopant, solute or vacancy to a planar fault", "host": "Ru", "host_structure": "hcp", "fault": "I1 stacking fault on (0 0 0 1)", "guest": "interstitial N", "series": ["Interstitials at the I1 stacking fault on (0 0 0 1) in hcp Ru"], "definition": "A segregation energy is that of the cell with the guest at a site, less that with it at the reference, 11.7 Å from the fault's middle. A negative one means that the fault binds the guest.", "method": "r²SCAN in our DFT code, with plane waves and PAW, in a fixed periodic cell of 132 sites, in which the faults lie 23 Å apart and the guest 9.4 Å from its images. The learned potential PET-MAD, which knows no charge, relaxed 12 starts, in the empty spheres near the fault and far from it. r²SCAN relaxed every atom from 5 starts, among them the potential's lowest forms, keeping each start's symmetry. The plane waves faded out smoothly about a cutoff of 510 eV, with Gaussian smearing of 0.2 eV, and energies are taken to zero width. It was relaxed on 4×4×1 k-points, and its energy is on 7×7×2. Our DFT code's search for lower electronic states ran on each final structure, on the coarser mesh, and included magnetic ones. PBEsol and RPBE repeated the main sites as single points on r²SCAN's structures, at 480 and 480 eV. The structures were scaled by 0.996 for PBEsol and 1.011 for RPBE, which brings the pure host to that functional's own volume. As one of a random few per cent, r²SCAN's single points were repeated in VASP 6.6.1, at 520 eV and from our DFT code's moments, on the coarser mesh and with our DFT code's change to the finer one added. There is no spin–orbit coupling, and no vibration or temperature. Neighbours are listed out to 3.22 Å, or to 1.22 times the nearest one's distance if that is more.", "known_errors": "These segregation energies haven't been checked against measurements. Wider or longer cells, or denser k-meshes, moved the energies of ten substitutional solutes in nonmagnetic elemental metals by 0.005 eV (5%) on average, and at most by 0.02. Larger cells weren't tried in compounds. A search with three times the starts and no symmetry changed one of 13 cases drawn at random, none of them an interstitial, by over 0.01 eV. That was Ni in TiN, by 0.06, which can leave its site in several directions. A metal's expansion is an estimate, corrected by the finer mesh's stress and a guessed stiffness, and can differ by 0.05 Å from its relaxed structure's.", "segregation_energy_on_the_lowest_site_found_in_the_fault's_own_layers_eV": {"r2SCAN": -0.937, "PBEsol": -0.905, "RPBE": -0.856, "r2SCAN in VASP": -0.936}, "agreement": "The methods agree on the sign. They span 0.081, or 9% of their mean size.", "sites": [{"height_ang": 0.93, "segregation_energy_eV": {"r2SCAN": -0.937, "PBEsol": -0.905, "RPBE": -0.856, "r2SCAN in VASP": -0.936}, "r2SCAN": {"neighbours_ang": "3 Ru at 1.965, 1 Ru at 2.073, 2 Ru at 2.079, 1 Ru at 3.150", "bader_charge_e": -1.12, "segregation_on_the_coarser_mesh_eV": -0.919}}, {"height_ang": -1.48, "segregation_energy_eV": {"r2SCAN": -0.331}, "r2SCAN": {"neighbours_ang": "1 Ru at 1.839, 3 Ru at 1.876, 1 Ru at 2.866, 2 Ru at 3.132, 4 Ru at 3.137, 1 Ru at 3.207, 2 Ru at 3.218", "bader_charge_e": -0.99, "segregation_on_the_coarser_mesh_eV": -0.311}}, {"height_ang": -3.21, "segregation_energy_eV": {"r2SCAN": -0.04}, "r2SCAN": {"neighbours_ang": "3 Ru at 1.991, 3 Ru at 2.013", "bader_charge_e": -1.13, "segregation_on_the_coarser_mesh_eV": -0.054}}, {"height_ang": 11.31, "segregation_energy_eV": {"r2SCAN": 0.124}, "r2SCAN": {"neighbours_ang": "1 Ru at 1.837, 3 Ru at 1.872, 1 Ru at 2.833, 2 Ru at 3.108, 4 Ru at 3.115, 3 Ru at 3.200", "bader_charge_e": -0.99, "segregation_on_the_coarser_mesh_eV": 0.15}}, {"height_ang": -11.74, "role": "the reference", "stands_at_eV": 0.0, "r2SCAN": {"neighbours_ang": "6 Ru at 2.006", "bader_charge_e": -1.13}}], "relaxation_volume_at_the_reference_from_the_cell's_pressure_r2SCAN_ang3": 8.0, "clean_fault_r2SCAN": {"energy_mJ_per_m2": 353, "expansion_along_the_normal_ang": 0.04, "volume_for_each_site_ang3": 13.52}, "perfect_crystal_r2SCAN": {"space_group": "P6_3/mmc (194)", "unstrained_cell_to_which_the_indices_refer": {"a_ang": 2.704, "b_ang": 2.704, "c_ang": 4.263, "alpha": 90.0, "beta": 90.0, "gamma": 120.0}, "bulk_modulus_at_fixed_shape_and_sites_GPa": 338}, "structures_r2SCAN": {"about": "The atoms are those nearest the guest, in Å from it, with z along the fault's normal.", "cell_ang": [[8.113, -4.684, 0.0], [0.0, 9.368, 0.0], [-1.352, 0.781, 23.483]], "at_a_height_of_0.93_ang": ["N 0.000 0.000 0.000", "Ru -1.458 0.842 -1.012", "Ru -0.002 -1.686 -1.010", "Ru 1.459 0.845 -1.010", "Ru 1.412 -0.816 1.279", "Ru -1.419 -0.817 1.280", "Ru -0.002 1.638 1.280", "Ru 0.005 -0.003 -3.150", "Ru 0.006 3.175 -0.962", "Ru -2.747 -1.593 -0.962", "Ru 2.753 -1.590 -0.962", "Ru 2.722 1.577 1.263", "Ru -0.004 -3.146 1.263", "Ru -2.729 1.576 1.263", "Ru -0.004 -1.565 3.376", "Ru 1.353 0.787 3.376", "Ru -1.364 0.788 3.374", "Ru -2.708 -0.007 -3.111", "Ru -1.348 2.349 -3.111", "Ru 1.359 2.349 -3.111", "Ru -1.354 -2.352 -3.111", "Ru 2.718 -0.005 -3.111", "Ru 1.363 -2.352 -3.111", "Ru -2.709 3.104 -0.923", "Ru 4.045 0.790 -0.923", "Ru -1.337 -3.898 -0.924", "Ru 1.338 -3.898 -0.923", "Ru 2.708 3.107 -0.924", "Ru 2.697 -3.108 1.246", "Ru -2.705 -3.111 1.245"], "at_the_reference": ["N 0.000 0.000 0.000", "Ru -1.449 0.837 1.100", "Ru 1.449 -0.837 -1.100", "Ru -1.455 -0.837 -1.100", "Ru -0.002 1.679 -1.100", "Ru 0.002 -1.679 1.100", "Ru 1.455 0.837 1.100", "Ru -2.736 -1.584 1.094", "Ru 2.736 1.584 -1.094", "Ru -0.003 -3.162 -1.094", "Ru 0.003 3.162 1.094", "Ru 2.742 -1.583 1.095", "Ru -2.742 1.583 -1.095", "Ru -1.351 -0.789 3.216", "Ru -0.008 -1.565 -3.216", "Ru 0.008 1.565 3.216", "Ru 1.351 0.789 -3.216", "Ru 1.366 -0.789 3.216", "Ru -1.366 0.789 -3.216", "Ru 4.046 -0.787 -1.069", "Ru -2.705 3.110 1.069", "Ru 2.705 -3.110 -1.069", "Ru -4.046 0.787 1.069", "Ru -2.710 -3.112 -1.069", "Ru -1.345 3.902 -1.068", "Ru -1.340 -3.903 1.069", "Ru 1.340 3.903 -1.069", "Ru 1.345 -3.902 1.068", "Ru 2.710 3.112 1.069", "Ru 2.707 -1.563 -3.227"]}, "run_times": ["r²SCAN relaxation of the perfect crystal, in our DFT code (2 atoms): 19 s on 8 vCPUs (AMD EPYC).", "r²SCAN relaxation of a fault, with single points of it and of the perfect crystal, in our DFT code (11 atoms): 214 s on 16 vCPUs (AMD EPYC).", "a search of a guest's sites and forms on the learned potential PET-MAD (132 atoms): 41 s on 16 vCPUs (AMD EPYC).", "r²SCAN runs of the wide cell without a guest, in our DFT code, 2 runs (132 atoms): 140 to 324 s each on 16 vCPUs (AMD EPYC).", "r²SCAN relaxation and single point of a guest at one site, in our DFT code, 5 runs (133 atoms): 1,860 to 3,257 s each on 16 vCPUs (AMD EPYC).", "PBEsol search for the perfect crystal's volume, in our DFT code (2 atoms): 7 s on 8 vCPUs (AMD EPYC).", "PBEsol single points on r²SCAN's structures, in our DFT code, 2 runs (133 atoms): 966 to 1,170 s each on 16 vCPUs (AMD EPYC).", "RPBE search for the perfect crystal's volume, in our DFT code (2 atoms): 9 s on 8 vCPUs (AMD EPYC).", "RPBE single points on r²SCAN's structures, in our DFT code, 2 runs (133 atoms): 1,042 to 1,178 s each on 16 vCPUs (AMD EPYC)."]}